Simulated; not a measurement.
{"formula": "Ra2CrN3", "space_group": "P-1", "property": "orbital make-up of the electronic states", "method": {"name": "r²SCAN, with Löwdin's projections of the states", "program": "our DFT code", "known_error": "In our tests on 61 crystals, our DFT code and VASP agreed within 0.05 eV on a centre and 1 point on a share nine times in ten, but another choice of orbitals often changes a share by 10 to 60% of itself, and typically moves a centre by 0.1 eV, or by 0.3 for an early metal's d and 0.7 for a metal's p."}, "notes": ["Our DFT code projects the states on free atoms' orbitals, made orthogonal by Löwdin's method, and our own script averages over energy, so counts and shares are approximate.", "A shell's centre is the mean energy of the middle 80% of its filled states, over all its element's atoms, and its marks are the means around their 10% and 90% points. Its count includes its share of the bonds, so a formally empty shell has one too.", "What a shell has below the lowest energy that is counted, as in the 2s bands of N, O and F, is left out, so its count can be short.", "Energies are from the valence-band top, and states are counted down to −12 eV. A shell may have gaps between its marks, so its centre is a mean and needn't be a level. Weight in a distant band can pull a mark far out, and the centre too.", "The shares of the highest filled and the lowest empty state are means over any states that are degenerate with them. Those within 0.3 eV can differ, since a flatter band nearby can outweigh that state.", "The rest of the states lies in shells that aren't named, such as most elements' outer s, or in no orbital, as between the atoms. Most metals' empty p shells aren't projected on, so their neighbours' counts and shares take in part of that weight.", "The empty d shell of Ra is projected on for the shares, and not for the counts.", "The d shell of Ra is wide enough to take in part of the neighbours' states, so its weight in the filled states can be too high.", "The values leave out spin–orbit coupling.", "The remaining notes are on the crystal's structure and ground state.", "Rough estimates, from structures that learned potentials relaxed, put some other structures of this formula higher, and DFT didn't calculate them.", "Nearly all the compounds of Ra from which the hull is built are copies of like elements' compounds, so a missing competing phase is likelier than usual."], "values": {"filled_shells": {"Cr 3d": {"electrons_per_atom": 4.4, "centre_eV": -3.52, "lower_mark_eV": -4.7, "upper_mark_eV": -0.5}, "N 2p": {"electrons_per_atom": 4.3, "centre_eV": -3.04, "lower_mark_eV": -4.4, "upper_mark_eV": -1.5}}, "shares_within_0.3_eV_of_the_valence_band_top_percent": {"Cr 3d": 65, "N 2p": 18, "Ra 6d": 10, "the rest": 8}, "shares_within_0.3_eV_of_the_conduction_band_bottom_percent": {"Cr 3d": 44, "Ra 6d": 34, "N 2p": 15, "the rest": 6}, "shares_of_the_highest_filled_state_percent": {"Cr 3d": 62, "N 2p": 21, "Ra 6d": 9, "the rest": 8}, "shares_of_the_lowest_empty_state_percent": {"Ra 6d": 52, "Cr 3d": 30, "N 2p": 12, "the rest": 5}}, "structure": {"cell": {"a": 6.113, "b": 6.421, "c": 7.198, "alpha": 72.99, "beta": 67.4, "gamma": 63.96}, "sites": [["Ra", "2i", 0.0823, 0.1842, 0.1665], ["Ra", "2i", 0.3389, 0.5585, 0.3074], ["Cr", "2i", 0.3691, 0.0554, 0.6723], ["N", "2i", 0.1507, 0.3316, 0.7264], ["N", "2i", 0.3186, 0.9268, 0.4961], ["N", "2i", 0.4013, 0.8554, 0.886]], "relaxed_in": "r²SCAN", "starting_structure": "a guess, made by putting other elements into another crystal's structure, with its cell estimated from like compounds, by learned potentials and a fit to DFT's volumes"}, "ground_state": {"method": "r²SCAN", "program": "our DFT code", "energy_above_hull_meV_per_atom": 0, "magnetic_order": "none"}, "notes_on_the_results": {"notes": ["The remaining notes are on the crystal's structure and ground state.", "At its size, the gap in r²SCAN is typically 20 to 40% too narrow, by our tests, and can be under half the real one."]}, "run_times": {"this_property": ["Our DFT code, r²SCAN single point with density of states, 2 runs (12 atoms, 150 k-points, 990-point k-mesh for the density of states): 60 s to 2.3 min each on 16 vCPUs.", "Of these, the runs added for the analysis of the shells (methods run: r²SCAN) used 16 vCPU-minutes.", "Of these, the runs added for the analysis of the band edges (methods run: r²SCAN) used 37 vCPU-minutes.", "A calculation may also rest on runs that weren't added for it."]}}